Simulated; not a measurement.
{"reaction": "Al(CH3)2Cl + SiCl(CH3)3 → Al(CH3)Cl2 + Si(CH3)4", "what": "Exchange of ligands in the gas: CH3 on Al changes places with Cl on the Si of SiCl(CH3)3.", "about": "One reaction of two uncharged molecules in the gas. The first is a precursor for atomic layer or chemical vapour deposition, a fragment of one or the product of its earlier exchanges, and the other a co-reactant, etchant, by-product or radical that it may meet. Such reactions run where doses overlap, and are only analogues of those on a surface. The reaction was listed by rule, so the same pair may react faster in another way, and its molecules may never have been made. Each is taken as a monomer, though some, such as BH3 and many of Al's, dimerise. Formulas show which atoms are joined, and no multiple bonds.", "method": {"program": "PySCF 2.15.1, in Gaussian basis sets with density fitting. Elements beyond Kr have scalar-relativistic core potentials, and lighter ones no relativity.", "search": "The learned potential OrbMol-v2 searched each molecule's shapes, conformers and spins. It sought the path from random guesses with the bonds half made, and by drawing the free molecules together, and followed each saddle down on both sides. Isomers of one complex are taken to interconvert freely.", "structures": "The lowest few forms of each molecule and the lowest path's saddles were relaxed in ωB97X-D3(BJ), in def2-TZVP with def2-SVP on C and H. So were that path's intermediates, and the reactants' complex and the deepest one where the potential binds them by over 34 kJ/mol, in one whole spin. That functional also gave the harmonic vibrations (by finite differences), the dipoles, the Mayer bond orders and the Hirshfeld charges, whose free atoms are spherical, spin-restricted Hartree–Fock ones.", "energies": "Single points on those structures in def2-TZVPD, with no counterpoise correction. ωB97M-V is the main method, and each molecule has the spin that is lowest in it. Open shells are unrestricted, and so is a singlet saddle, pair's complex or molecule with a partly filled d shell, where ωB97X-D3(BJ) finds that lower. Those states were tested for stability only in that functional, from which the others start. The d⁰ molecules of Cr, Ru and Os were tested too, unless a doubt says otherwise, but are taken as open shells only where all four functionals prefer that by 8 kJ/mol or more, since exact exchange favours it. Other singlet molecules are restricted and untested. r²SCAN has no exact exchange, and usually puts barriers too low. Spin–orbit coupling is left out, but for the levels of free O, OH and halogen atoms, which are from separate first-order PBE0 runs in our DFT code.", "CCSD(T)": "On restricted Hartree–Fock orbitals with a frozen core, in def2-TZVPP, plus MP2's change on going to def2-QZVPP. It isn't extrapolated to a complete basis. Transition metals' outer s and p shells, and the d shells of Ga to Br and In to I, are correlated in these valence bases with no counterpoise correction, which overbinds their saddles and complexes (by up to 26 kJ/mol, or 39%, in a few tests in MP2).", "thermal_terms": "Ideal gases at 1 bar, of rigid rotors with unscaled harmonic vibrations, each in one conformer. The entropy of modes under about 100 cm⁻¹ is damped by Grimme's formula. All the methods share these terms.", "rates": "Transition-state theory from the free reactants over each saddle, with Eckart's tunnelling. That is in series with their meeting, as hard spheres 5 Å across, and with the products' parting, by detailed balance with such a meeting (or for a single product, with its falling apart at kT/h). They're forward rates, in the limit of high pressure, with any complex in a steady state. An error of 10 kJ/mol changes one eightfold at 300 °C. The shared entropies' error can be tenfold too, and isn't in the spread."}, "known_errors": ["Against measurements on small molecules, ωB97M-V missed three of our five marks. Its reaction enthalpies are off by 7 kJ/mol on average (8%) in 27 cases with no transition metal, which passed, and by 20 (24%) in 14 with one, which missed. Its 16 rates of abstraction are off threefold on average, which passed. Its 12 other rates are off twentyfold, and their changes between like cases by 106%, which missed. The worst are its only two of transition metals: Ti(NMe2)4 with NH3 is ten million times too slow, for no known reason, and Fe(CO)4 with H2, which changes spin, 20,000 times too fast. Its 20 activation energies are off by 7 kJ/mol (42%), which missed. In that order CCSD(T), which lacks that Ti case, is off by 6%, 16%, elevenfold, eightfold and 21%. Four more cases have no calculated rate. Nearly all the rates are of silanes and germanes, and none is of Mo, W, Ru, Rh or Ir, nor of an exchange between centres, a silylation, an addition to an oxo or a transfer of O.", "In 47 random cases with a rate, most of them small, a separate search from other random starts gave one over ten times higher in 1 (2%), by 300,000 times, and over ten times lower in 2.", "DFT refines only the potential's lowest saddle for a stage, unless that fails. "], "molecules": {"Al(CH3)2Cl": {"spin": "singlet", "reacting_bonds": ["Al–C 1.94 Å, order 1.10"], "charges_e": ["Al +0.58"], "dipole_D": 2.18, "symmetry_number": 2}, "SiCl(CH3)3": {"spin": "singlet", "reacting_bonds": ["Si–Cl 2.08 Å, order 1.09"], "charges_e": ["Si +0.39"], "dipole_D": 2.32, "symmetry_number": 3}, "Al(CH3)Cl2": {"spin": "singlet", "reacting_bonds": ["Al–Cl 2.09 Å, order 1.21"], "charges_e": ["Al +0.56"], "dipole_D": 2.13, "symmetry_number": 2}, "Si(CH3)4": {"spin": "singlet", "reacting_bonds": ["Si–C 1.88 Å, order 1.12"], "charges_e": ["Si +0.39"], "dipole_D": 0.0, "symmetry_number": 12}}, "reaction_enthalpy_at_298_K_kJ_mol": {"ωB97M-V": -41.8, "PW6B95-D3(BJ)": -42.1, "PBE0-D3(BJ)": -42.0, "r²SCAN-D4": -43.8, "CCSD(T)": -46.3, "range": "4.5 kJ/mol, 10% of their mean size", "signs": "agree"}, "of_which_zero_point_kJ_mol": 3.2, "reaction_entropy_at_298_K_J_mol_K": -20.5, "ωB97M-V_reaction_free_energy_at_1_bar_kJ_mol": {"100 °C": -34.5, "200 °C": -32.9, "300 °C": -31.3, "400 °C": -29.7}, "paths": [{"whole_spin": "singlet", "tries": 128, "path": "The lowest found. A lower one may exist.", "stages": [{"saddle_between": "the reactants' complex and the products' complex, by descents on the potential, whose saddle is like this one", "imaginary_mode_cm-1": "242i", "enthalpy_over_the_free_reactants_at_298_K_kJ_mol": {"ωB97M-V": 79.6, "PW6B95-D3(BJ)": 72.6, "PBE0-D3(BJ)": 76.5, "r²SCAN-D4": 77.9, "CCSD(T)": 91.2, "range": "18.6 kJ/mol, 23% of their mean size", "signs": "agree"}, "of_which_zero_point_kJ_mol": 7.7, "entropy_at_298_K_J_mol_K": -191.9, "parting": ["Al–C 2.02 Å, order 0.78", "Si–Cl 2.55 Å, order 0.44"], "forming": ["Al–Cl 2.22 Å, order 0.74", "Si–C 2.55 Å, order 0.34"], "charge_on_the_first_reactants_atoms_e": -0.14, "structure_Å": "Al 0.00 0.00 0.00; C 0.45 -1.21 1.45; H -0.46 -1.63 1.92; H 1.03 -2.07 1.07; H 1.04 -0.72 2.23; C -1.01 1.63 0.62; H -0.58 1.49 1.63; H -2.07 1.34 0.66; H -0.99 2.72 0.51; Cl -0.95 -0.91 -1.70; C 0.42 4.05 -1.02; H -0.40 4.71 -0.71; H 0.98 4.55 -1.83; H 1.10 3.91 -0.18; Si -0.25 2.43 -1.68; C 0.44 1.97 -3.35; H 1.52 2.19 -3.42; H 0.28 0.91 -3.56; H -0.10 2.56 -4.11; C -2.10 2.47 -1.93; H -2.65 2.96 -1.12; H -2.26 3.04 -2.86; H -2.50 1.46 -2.09; Cl 1.75 1.11 -0.80"}], "lowest_complexes_found": [{"what": "the reactants' complex", "enthalpy_over_the_free_reactants_at_298_K_kJ_mol": {"ωB97M-V": -47.9, "PW6B95-D3(BJ)": -48.7, "PBE0-D3(BJ)": -49.3, "r²SCAN-D4": -46.8, "range": "2.5 kJ/mol, 5% of their mean size", "signs": "agree"}, "entropy_at_298_K_J_mol_K": -162.2, "parting": ["Al–C 1.95 Å, order 1.09", "Si–Cl 2.14 Å, order 0.86"], "forming": ["Al–Cl 2.50 Å, order 0.38", "Si–C 4.45 Å, order 0.00"], "charge_on_the_first_reactants_atoms_e": -0.24}]}], "rates": {"°C": [100, 200, 300, 400], "log10_rate_constant_cm3_per_molecule_and_s": {"ωB97M-V": [-27.6, -25.1, -23.4, -22.2], "PW6B95-D3(BJ)": [-26.6, -24.3, -22.7, -21.6], "PBE0-D3(BJ)": [-27.2, -24.7, -23.1, -21.9], "r²SCAN-D4": [-27.4, -24.9, -23.2, -22.1], "CCSD(T)": [-29.2, -26.3, -24.4, -23.1], "range": [2.6, 2.0, 1.7, 1.5]}, "ωB97M-V_log10_chance_per_collision": [-18.1, -15.6, -14.0, -12.8], "ωB97M-V_limited_at_300_°C_by": "a saddle", "ωB97M-V_tunnelling_factor_at_the_highest_saddle": [1.0, 1.0, 1.0, 1.0]}, "run_times": ["search over shapes, conformers and spins, with the learned potential OrbMol-v2, 4 runs (7 to 17 atoms): 21 to 30 s each on 4 vCPUs (AMD EPYC).", "ωB97X-D3(BJ) relaxations and vibrations, and single points in four functionals, in PySCF, 2 runs (7 to 10 atoms): 96 to 141 s each on 4 vCPUs (AMD EPYC).", "ωB97X-D3(BJ) relaxations and vibrations, and single points in four functionals, in PySCF, 2 runs (14 to 17 atoms): 279 to 282 s each on 8 vCPUs (AMD EPYC, Intel Xeon).", "search for a reaction's path, with the learned potential OrbMol-v2, 2 runs (24 atoms): 429 to 833 s each on 16 vCPUs (AMD EPYC, Intel Xeon).", "ωB97X-D3(BJ) saddle search and vibrations, and single points in four functionals, in PySCF (24 atoms): 2,193 s on 8 vCPUs (AMD EPYC).", "ωB97X-D3(BJ) relaxation of a complex, its vibrations, and single points in four functionals, in PySCF (24 atoms): 2,355 s on 8 vCPUs (AMD EPYC).", "CCSD(T) in a triple-zeta basis, and MP2 in that and a quadruple-zeta one, in PySCF (24 atoms): 13,368 s on 32 vCPUs (AMD EPYC).", "CCSD(T) in a triple-zeta basis, and MP2 in that and a quadruple-zeta one, in PySCF, 2 runs (7 to 10 atoms): 114 to 167 s each on 8 vCPUs (AMD EPYC).", "CCSD(T) in a triple-zeta basis, and MP2 in that and a quadruple-zeta one, in PySCF, 2 runs (14 to 17 atoms): 504 to 1,135 s each on 16 vCPUs (AMD EPYC)."]}